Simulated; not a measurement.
{"formula": "K3GdP2S8", "space_group": "P2_1", "property": "orbital make-up of the electronic states", "method": {"name": "r²SCAN+rVV10, with Löwdin's projections of the states", "program": "our DFT code", "known_error": "In our tests on 61 crystals, our DFT code and VASP agreed within 0.05 eV on a centre and 1 point on a share nine times in ten, but another choice of orbitals often changes a share by 10 to 60% of itself, and typically moves a centre by 0.1 eV, or by 0.3 for an early metal's d and 0.7 for a metal's p."}, "notes": ["Our DFT code projects the states on free atoms' orbitals, made orthogonal by Löwdin's method, and our own script averages over energy, so counts and shares are approximate.", "A shell's centre is the mean energy of the middle 80% of its filled states, over all its element's atoms, and its marks are the means around their 10% and 90% points. Its count includes its share of the bonds, so a formally empty shell has one too.", "r²SCAN puts Gd's filled 4f states about 3 eV too high, and its empty ones too low.", "Energies are from the valence-band top, and states are counted down to −12 eV, or −17 for K 3p, Gd 5d, P 3p and S 3p. A shell may have gaps between its marks, so its centre is a mean and needn't be a level. Weight in a distant band can pull a mark far out, and the centre too.", "The shares of the highest filled and the lowest empty state are means over any states that are degenerate with them. Those within 0.3 eV can differ, since a flatter band nearby can outweigh that state.", "The rest of the states lies in shells that aren't named, such as most elements' outer s, or in no orbital, as between the atoms. Most metals' empty p shells aren't projected on, so their neighbours' counts and shares take in part of that weight.", "The d shell of Gd is wide enough to take in part of the neighbours' states, so its weight in the filled states can be too high.", "These states are calculated without spin–orbit coupling, which would split Gd 4f.", "The remaining notes are on the crystal's structure and ground state.", "The gap in r²SCAN+rVV10 is typically 20 to 30% too narrow, by our tests.", "r²SCAN+rVV10 can choose the wrong magnetic order, or give one to a crystal that really has none."], "caution": "The crystal's structure or ground state is in some doubt; see the notes after the results.", "structure": {"cell": {"a": 9.039, "b": 6.659, "c": 11.653, "beta": 89.82}, "sites": [["K", "2a", 0.1034, -0.0019, 0.3526], ["K", "2a", 0.1342, 0.504, 0.1138], ["K", "2a", 0.3522, 0.5, 0.5822], ["Gd", "2a", 0.3858, 0.9808, 0.8526], ["P", "2a", 0.1316, 1.004, 0.6695], ["P", "2a", 0.4001, 0.0174, 0.152], ["S", "2a", 0.0668, 0.513, 0.407], ["S", "2a", 0.1485, 0.7519, 0.7722], ["S", "2a", 0.1577, 0.2434, 0.7799], ["S", "2a", 0.2124, 1.0061, 0.0549], ["S", "2a", 0.3158, 1.0011, 0.5682], ["S", "2a", 0.3933, 0.2566, 0.2608], ["S", "2a", 0.4249, 0.5681, 0.9575], ["S", "2a", 0.4172, 0.7643, 0.2487]], "relaxed_in": "r²SCAN+rVV10", "starting_structure": "a guess, made by putting other elements into another crystal's structure, and relaxing or resizing it with learned potentials"}, "values": {"filled_shells": {"K 3p": {"electrons_per_atom": 6.0, "centre_eV": -13.02, "lower_mark_eV": -13.3, "upper_mark_eV": -12.5}, "Gd 5d": {"electrons_per_atom": 1.8, "centre_eV": null, "lower_mark_eV": null, "upper_mark_eV": -1.0}, "Gd 4f": {"electrons_per_atom": 7.1, "centre_eV": -4.52, "lower_mark_eV": -4.7, "upper_mark_eV": -4.4}, "P 3p": {"electrons_per_atom": 2.8, "centre_eV": null, "lower_mark_eV": null, "upper_mark_eV": -4.4}, "S 3p": {"electrons_per_atom": 4.7, "centre_eV": -2.22, "lower_mark_eV": -5.6, "upper_mark_eV": -0.5}}, "shares_within_0.3_eV_of_the_valence_band_top_percent": {"S 3p": 97, "Gd 5d": 1, "the rest": 2}, "shares_within_0.3_eV_of_the_conduction_band_bottom_percent": {"Gd 4f": 84, "S 3p": 6, "Gd 5d": 3, "P 3p": 1, "the rest": 7}, "shares_of_the_highest_filled_state_percent": {"S 3p": 98, "the rest": 2}, "shares_of_the_lowest_empty_state_percent": {"Gd 4f": 42, "S 3p": 22, "Gd 5d": 8, "P 3p": 1, "the rest": 27}, "other_spins_edge_below_the_valence_band_top_eV": 0.04, "other_spins_edge_above_the_conduction_band_bottom_eV": 0.13, "top_and_bottom_have_opposite_spins": true}, "ground_state": {"method": "r²SCAN+rVV10", "program": "our DFT code", "energy_above_hull_meV_per_atom": 0, "magnetic_order": "ferromagnetic", "kind_of_order_is_decided_in_this_method": false}, "notes_on_the_results": {"notes": ["Part of Gd 5d lies far down, among the s bands, which pull its lower mark down to −12.5 eV, and can pull its centre too, which comes out at −3.66 eV, so neither is given as a value.", "Part of P 3p lies far down, among the s bands, which pull its lower mark down to −13.0 eV, and can pull its centre too, which comes out at −7.70 eV, so neither is given as a value.", "The highest energy at which K 3p holds most of the states is −12.69 eV, with no empty range between that and the next filled states.", "The remaining notes are on the crystal's structure and ground state.", "The magnetic order is undecided, since the lowest states are too close to rank with confidence.", "The gap depends on the order: in r²SCAN+rVV10 and on the same k-points, another state, with opposed spins and no net moment, has a gap that is 0.06 eV wider."]}, "run_times": {"this_property": ["Our DFT code, r²SCAN+rVV10 single point with density of states (28 atoms, 36 k-points, 270-point k-mesh for the density of states, spin-polarised): 9.5 min on 16 vCPUs (Intel Xeon)."]}}